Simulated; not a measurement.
{"series": "Wet etching by HF with H₃O⁺, with 3 further water molecules: Si–OSiH₃, with OH or H on the centre", "what_changes": "the number of H groups on the centre", "about": "These values are gathered from the members' own records, and the series may have further members that aren't given here. A pair of members is compared in the methods that have both. The methods disagree on it if two put it in opposite orders, each by more than any stated margin, and it's otherwise too close to tell if one is within that margin. Signs are counted likewise. A percentage is null where the mean size is within the margin. Agreement between methods doesn't show that they're right.", "quantities": [{"quantity": "the free-energy barrier at 25 °C, in kJ/mol, as the largest rise from the separate reactants, their complex or an intermediate", "methods_and_checks": ["Each cluster is a free molecule, whose name gives the bond that breaks after a dash, or as atoms 1 and 2 of its SMILES, and one step's rate isn't a film's etch rate. The functionals' values are def2-TZVPD single points by PySCF 2.15.1, in SMD water unless another continuum is named, on B3LYP-D4's structures, which a learned potential proposed, and with B3LYP-D4's vibrations. Any CCSD(T) is Psi4 1.11's DLPNO, with MP2's correction to the basis limit and ωB97M-V's solvation. The separate reactants are the cluster alone, and the etchant with its waters, each at 1 mol/L but for water, which is pure. Every method's barrier is along the path whose top is the lowest found by ωB97M-V, though it may start from a minimum beside that path, and every method's highest free energy is on that same path, which needn't be the lowest by the other methods. These calculations missed their check against measurements. ωB97M-V's barriers are 13 kJ/mol (17%) off on average for molecules in water, and order 49 of 53 clearly different pairs rightly, but its differences are about as far off as the measured ones are large. Against films' etch rates it's 27 kJ/mol (30%) off for Si, Ge and their compounds, and 44 (54%) too low for metals' oxides. It orders only 24 of 35 clear pairs of films rightly, and wrongly makes nitride faster than silica in dilute HF, and Ge slower than Si in H₂O₂.", "The etchant's parts start together, and the cost of bringing them together from a dilute bath is left out."], "members": [{"member": "Si(OH)₃–OSiH₃", "note": "Associative. Its zero leaves out the coming together of HF and H₃O⁺ from a dilute bath, whose free energy is +21 kJ/mol by ωB97M-V at 1 mol/L, from three waters round each.", "ωB97M-V": 62.5, "PBE0-D3(BJ)": 65.8, "r²SCAN-D4": 60.1, "LC-ωPBE-D3(BJ)": 67.4, "CCSD(T)": 70.0, "ωB97M-V in C-PCM": 73.5}, {"member": "SiH(OH)₂–OSiH₃", "note": "Associative. Its zero leaves out the coming together of HF and H₃O⁺ from a dilute bath, whose free energy is +21 kJ/mol by ωB97M-V at 1 mol/L, from three waters round each.", "ωB97M-V": 58.9, "PBE0-D3(BJ)": 62.4, "r²SCAN-D4": 56.3, "LC-ωPBE-D3(BJ)": 64.6, "CCSD(T)": 64.4, "ωB97M-V in C-PCM": 66.8}, {"member": "SiH₂(OH)–OSiH₃", "note": "Associative. Its zero leaves out the coming together of HF and H₃O⁺ from a dilute bath, whose free energy is +21 kJ/mol by ωB97M-V at 1 mol/L, from three waters round each.", "ωB97M-V": 58.4, "PBE0-D3(BJ)": 60.2, "r²SCAN-D4": 56.8, "LC-ωPBE-D3(BJ)": 60.7, "CCSD(T)": 66.8, "ωB97M-V in C-PCM": 64.8}, {"member": "SiH₃–OSiH₃", "note": "Associative. Its zero leaves out the coming together of HF and H₃O⁺ from a dilute bath, whose free energy is +21 kJ/mol by ωB97M-V at 1 mol/L, from three waters round each.", "ωB97M-V": 55.2, "PBE0-D3(BJ)": 55.3, "r²SCAN-D4": 54.4, "LC-ωPBE-D3(BJ)": 55.8, "CCSD(T)": 62.2, "ωB97M-V in C-PCM": 65.8}], "agreement": {"margin": 4.0, "all methods": {"on_each_member's_sign": {"agree": 4, "disagree": 0}, "on_each_pair's_order": {"agree": 1, "disagree": 0, "too_close_to_tell": 5}}, "PBE0-D3(BJ) against ωB97M-V": {"on_each_member's_sign": {"agree": 4, "disagree": 0}, "on_each_pair's_order": {"agree": 2, "disagree": 0, "too_close_to_tell": 4}, "mean_difference": 2.17, "mean_absolute_difference_as_percent_of_the_mean_size": 3.7, "mean_absolute_difference_in_changes_between_members_as_percent_of_their_mean_size": null}, "r²SCAN-D4 against ωB97M-V": {"on_each_member's_sign": {"agree": 4, "disagree": 0}, "on_each_pair's_order": {"agree": 1, "disagree": 0, "too_close_to_tell": 5}, "mean_difference": -1.85, "mean_absolute_difference_as_percent_of_the_mean_size": 3.1, "mean_absolute_difference_in_changes_between_members_as_percent_of_their_mean_size": null}, "LC-ωPBE-D3(BJ) against ωB97M-V": {"on_each_member's_sign": {"agree": 4, "disagree": 0}, "on_each_pair's_order": {"agree": 2, "disagree": 0, "too_close_to_tell": 4}, "mean_difference": 3.38, "mean_absolute_difference_as_percent_of_the_mean_size": 5.7, "mean_absolute_difference_in_changes_between_members_as_percent_of_their_mean_size": null}, "CCSD(T) against ωB97M-V": {"on_each_member's_sign": {"agree": 4, "disagree": 0}, "on_each_pair's_order": {"agree": 1, "disagree": 0, "too_close_to_tell": 5}, "mean_difference": 7.1, "mean_absolute_difference_as_percent_of_the_mean_size": 12.1, "mean_absolute_difference_in_changes_between_members_as_percent_of_their_mean_size": null}, "ωB97M-V in C-PCM against ωB97M-V": {"on_each_member's_sign": {"agree": 4, "disagree": 0}, "on_each_pair's_order": {"agree": 2, "disagree": 0, "too_close_to_tell": 4}, "mean_difference": 8.97, "mean_absolute_difference_as_percent_of_the_mean_size": 15.3, "mean_absolute_difference_in_changes_between_members_as_percent_of_their_mean_size": null}}}, {"quantity": "the path's highest free energy above the separate reactants at 25 °C, in kJ/mol", "methods_and_checks": ["Each cluster is a free molecule, whose name gives the bond that breaks after a dash, or as atoms 1 and 2 of its SMILES, and one step's rate isn't a film's etch rate. The functionals' values are def2-TZVPD single points by PySCF 2.15.1, in SMD water unless another continuum is named, on B3LYP-D4's structures, which a learned potential proposed, and with B3LYP-D4's vibrations. Any CCSD(T) is Psi4 1.11's DLPNO, with MP2's correction to the basis limit and ωB97M-V's solvation. The separate reactants are the cluster alone, and the etchant with its waters, each at 1 mol/L but for water, which is pure. Every method's barrier is along the path whose top is the lowest found by ωB97M-V, though it may start from a minimum beside that path, and every method's highest free energy is on that same path, which needn't be the lowest by the other methods. These calculations missed their check against measurements. ωB97M-V's barriers are 13 kJ/mol (17%) off on average for molecules in water, and order 49 of 53 clearly different pairs rightly, but its differences are about as far off as the measured ones are large. Against films' etch rates it's 27 kJ/mol (30%) off for Si, Ge and their compounds, and 44 (54%) too low for metals' oxides. It orders only 24 of 35 clear pairs of films rightly, and wrongly makes nitride faster than silica in dilute HF, and Ge slower than Si in H₂O₂.", "The etchant's parts start together, and the cost of bringing them together from a dilute bath is left out."], "members": [{"member": "Si(OH)₃–OSiH₃", "ωB97M-V": 62.5, "PBE0-D3(BJ)": 65.8, "r²SCAN-D4": 60.1, "LC-ωPBE-D3(BJ)": 67.4, "CCSD(T)": 70.0, "ωB97M-V in C-PCM": 73.5}, {"member": "SiH(OH)₂–OSiH₃", "ωB97M-V": 58.9, "PBE0-D3(BJ)": 62.4, "r²SCAN-D4": 56.3, "LC-ωPBE-D3(BJ)": 64.6, "CCSD(T)": 64.4, "ωB97M-V in C-PCM": 66.8}, {"member": "SiH₂(OH)–OSiH₃", "ωB97M-V": 58.4, "PBE0-D3(BJ)": 60.2, "r²SCAN-D4": 56.8, "LC-ωPBE-D3(BJ)": 60.7, "CCSD(T)": 66.8, "ωB97M-V in C-PCM": 64.8}, {"member": "SiH₃–OSiH₃", "ωB97M-V": 55.2, "PBE0-D3(BJ)": 55.3, "r²SCAN-D4": 54.4, "LC-ωPBE-D3(BJ)": 55.8, "CCSD(T)": 62.2, "ωB97M-V in C-PCM": 65.8}], "agreement": {"margin": 4.0, "all methods": {"on_each_member's_sign": {"agree": 4, "disagree": 0}, "on_each_pair's_order": {"agree": 1, "disagree": 0, "too_close_to_tell": 5}}, "PBE0-D3(BJ) against ωB97M-V": {"on_each_member's_sign": {"agree": 4, "disagree": 0}, "on_each_pair's_order": {"agree": 2, "disagree": 0, "too_close_to_tell": 4}, "mean_difference": 2.17, "mean_absolute_difference_as_percent_of_the_mean_size": 3.7, "mean_absolute_difference_in_changes_between_members_as_percent_of_their_mean_size": null}, "r²SCAN-D4 against ωB97M-V": {"on_each_member's_sign": {"agree": 4, "disagree": 0}, "on_each_pair's_order": {"agree": 1, "disagree": 0, "too_close_to_tell": 5}, "mean_difference": -1.85, "mean_absolute_difference_as_percent_of_the_mean_size": 3.1, "mean_absolute_difference_in_changes_between_members_as_percent_of_their_mean_size": null}, "LC-ωPBE-D3(BJ) against ωB97M-V": {"on_each_member's_sign": {"agree": 4, "disagree": 0}, "on_each_pair's_order": {"agree": 2, "disagree": 0, "too_close_to_tell": 4}, "mean_difference": 3.38, "mean_absolute_difference_as_percent_of_the_mean_size": 5.7, "mean_absolute_difference_in_changes_between_members_as_percent_of_their_mean_size": null}, "CCSD(T) against ωB97M-V": {"on_each_member's_sign": {"agree": 4, "disagree": 0}, "on_each_pair's_order": {"agree": 1, "disagree": 0, "too_close_to_tell": 5}, "mean_difference": 7.1, "mean_absolute_difference_as_percent_of_the_mean_size": 12.1, "mean_absolute_difference_in_changes_between_members_as_percent_of_their_mean_size": null}, "ωB97M-V in C-PCM against ωB97M-V": {"on_each_member's_sign": {"agree": 4, "disagree": 0}, "on_each_pair's_order": {"agree": 2, "disagree": 0, "too_close_to_tell": 4}, "mean_difference": 8.97, "mean_absolute_difference_as_percent_of_the_mean_size": 15.3, "mean_absolute_difference_in_changes_between_members_as_percent_of_their_mean_size": null}}}]}